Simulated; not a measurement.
{"series": "Adsorption of Hacac on bare Al₂O₃", "what_changes": "its form and face", "about": "These values are gathered from the members' own records, and the series may have further members that aren't given here. A pair of members is compared in the methods that have both. The methods disagree on it if two put it in opposite orders, each by more than any stated margin, and it's otherwise too close to tell if one is within that margin. Signs are counted likewise. A percentage is null where the mean size is within the margin. Agreement between methods doesn't show that they're right.", "quantities": [{"quantity": "adsorption energy, in eV", "methods_and_checks": ["Plane-wave PAW DFT, with one adsorbate in a periodic slab's cell. A learned potential proposed the poses, r²SCAN+rVV10 relaxed the best, and the other functionals took its lowest structure, which they relaxed again on metals and left as it was elsewhere, so another form may be lower in them. Each value is for the lowest structure found in which the adsorbate stays whole, counted from the clean slab and the free adsorbate, and is negative for binding. A member that reacted in every start, or in effect in its lowest structure, is missing. Reactions weren't searched for and no barrier was calculated, so a member with no remark on a lower product may be only metastable too. Members can also differ in their cell, as each one's coverage shows, and unlike surfaces in their slab's thickness and in how fully they're ended."], "members": [{"member": "bare α-Al₂O₃(0001)", "note": "0.7 per nm²; O bonded to the surface's Al at 1.92 Å; the search also met a lower product of a reaction, at -3.13 eV in r²SCAN+rVV10", "r²SCAN+rVV10": -2.11, "rev-vdW-DF2": -1.85, "RPBE-D3": -1.8, "HSE06-D3": -2.15, "ωB97M-V": -2.17}, {"member": "bare α-Al₂O₃(1-102)", "note": "0.8 per nm²; O bonded to the surface's Al at 1.90 Å, hydrogen-bonded; the search also met a lower product of a reaction, at -3.03 eV in r²SCAN+rVV10", "r²SCAN+rVV10": -2.14, "rev-vdW-DF2": -1.81, "RPBE-D3": -1.65, "HSE06-D3": -2.1, "ωB97M-V": -2.25}, {"member": "bare amorphous Al₂O₃", "note": "0.9 per nm²; O bonded to the surface's Al at 1.75 Å; the search also met a lower product of a reaction, at -3.03 eV in r²SCAN+rVV10; its class is unchecked against measurements. ", "r²SCAN+rVV10": -2.19, "rev-vdW-DF2": -1.88, "RPBE-D3": -1.63, "HSE06-D3": -2.26, "ωB97M-V": -2.34}], "agreement": {"margin": 0.05, "all methods": {"on_each_member's_sign": {"agree": 3, "disagree": 0}, "on_each_pair's_order": {"agree": 0, "disagree": 2, "too_close_to_tell": 1}}, "rev-vdW-DF2 against r²SCAN+rVV10": {"on_each_member's_sign": {"agree": 3, "disagree": 0}, "on_each_pair's_order": {"agree": 0, "disagree": 0, "too_close_to_tell": 3}, "mean_difference": 0.3, "mean_absolute_difference_as_percent_of_the_mean_size": 14.0, "mean_absolute_difference_in_changes_between_members_as_percent_of_their_mean_size": 87.5}, "RPBE-D3 against r²SCAN+rVV10": {"on_each_member's_sign": {"agree": 3, "disagree": 0}, "on_each_pair's_order": {"agree": 0, "disagree": 1, "too_close_to_tell": 2}, "mean_difference": 0.453, "mean_absolute_difference_as_percent_of_the_mean_size": 21.1, "mean_absolute_difference_in_changes_between_members_as_percent_of_their_mean_size": 312.5}, "HSE06-D3 against r²SCAN+rVV10": {"on_each_member's_sign": {"agree": 3, "disagree": 0}, "on_each_pair's_order": {"agree": 1, "disagree": 0, "too_close_to_tell": 2}, "mean_difference": -0.0233, "mean_absolute_difference_as_percent_of_the_mean_size": 2.3, "mean_absolute_difference_in_changes_between_members_as_percent_of_their_mean_size": 137.5}, "ωB97M-V against r²SCAN+rVV10": {"on_each_member's_sign": {"agree": 3, "disagree": 0}, "on_each_pair's_order": {"agree": 1, "disagree": 0, "too_close_to_tell": 2}, "mean_difference": -0.107, "mean_absolute_difference_as_percent_of_the_mean_size": 5.0, "mean_absolute_difference_in_changes_between_members_as_percent_of_their_mean_size": 112.5}}}]}